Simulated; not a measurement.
{"formula": "Cs2LiCmAt6", "space_group": "Fm-3m", "property": "effective masses", "method": {"name": "r²SCAN+rVV10 without spin–orbit coupling or phonons, as the bare bands' conductivity masses, averaged over each edge's carriers at 300 K", "program": "The DFT code and BoltzTraP2 26.3.1", "known_error": "We have no test on magnets or on bands as narrow as its electrons', whose masses depend strongly on the functional, and whose real carriers often hop as small polarons."}, "notes": ["The distance to the next band is the least at one k-point, among the states within 0.1 eV of the edge.", "The masses are averaged over magnetic domains.", "Spin–orbit coupling splits a degenerate valence top, and in our tests on nine cubic crystals made the holes' density-of-states mass 1.8 times lighter.", "The moments are held in their order, which a real crystal may have lost at 300 K. Another order, even of nearly the same energy, can halve or double a heavy mass.", "Values are capped at 50 mₑ. A heavier mass is only rough, and the interpolation's noise can make it far too light.", "In reality an actinide's 5f bands are much changed by spin–orbit coupling and by correlation, which are left out, so the figures for any edge that is made of them are only a rough guide.", "The remaining notes are on the crystal's structure and ground state.", "Nearly all the compounds of At and Cm from which the hull is built are copies of like elements' compounds, so a missing competing phase is likelier than usual.", "Spin–orbit coupling, left out unless a result names it, is strong in At. In our r²SCAN tests it raised four astatides' formation energies by 0.2 eV per At atom, lowered KAtF₄'s by as much, and narrowed the astatides' gaps by up to 0.9 eV.", "The gap in r²SCAN+rVV10 is typically 20 to 30% too narrow, by our tests.", "With spin–orbit coupling a gap in r²SCAN+rVV10 is usually too narrow, so it needn't be nearer the real one than the gap without.", "r²SCAN+rVV10 can choose the wrong magnetic order, or give one to a crystal that really has none."], "caution": "The crystal's structure or ground state is in some doubt; see the notes after the results.", "structure": {"cell": {"a": 12.274}, "sites": [["Cs", "8c", 0.25, 0.25, 0.25], ["Li", "4a", 0, 0, 0], ["Cm", "4b", 0.5, 0.5, 0.5], ["At", "24e", 0.2448, 0, 0]], "relaxed_in": "r²SCAN+rVV10", "starting_structure": "a guess, made by putting other elements into another crystal's structure, with its cell estimated from like compounds, by learned potentials and a fit to DFT's volumes"}, "values": {"electron_mass_mₑ": "over 50", "electron_density_of_states_mass_mₑ": 19, "effective_density_of_conduction_states_at_300_K_per_cm3": 2.1e+21, "distance_to_the_next_conduction_band_of_its_spin_eV": 0.08, "hole_mass_mₑ": 1.1, "hole_density_of_states_mass_mₑ": 4.1, "effective_density_of_valence_states_at_300_K_per_cm3": 2.1e+20, "distance_to_the_next_valence_band_of_its_spin_eV": 0.0}, "ground_state": {"method": "r²SCAN+rVV10", "program": "dft", "energy_above_hull_meV_per_atom": 13, "magnetic_order": "antiferromagnetic", "kind_of_order_is_decided_in_this_method": false}, "notes_on_the_results": {"notes": ["Electrons: 1000 mₑ in all directions. Their density-of-states mass, with all bands and valleys, is 19.1 mₑ. At the edge's own wavevector, the next band of its spin lies 0.10 eV higher. Among the states within 0.1 eV of the edge, that vertical distance falls to about 0.08 eV.", "Three bands of one spin meet at the valence top, to within 5 meV.", "The magnetic cell is twice as large as the crystal's primitive cell. That folds the bands, so the next band can be the same one, brought from another wavevector.", "The remaining notes are on the crystal's structure and ground state.", "The magnetic order is undecided, since the lowest states are too close to rank with confidence. The spins lie 8.7 Å or more apart and hardly couple, so they would be paramagnetic at all but the lowest temperatures.", "The ground state's band edges weren't searched for again with spin–orbit coupling, so its gap with that may be too wide."]}, "run_times": {"this_property": ["r²SCAN+rVV10 single point with band energies, 7 runs (20 atoms, 54 k-points, spin-polarised): from 84 s (bands at 1 k-point) to 18 min (bands at 320 k-points) on 16 vCPUs (Intel Xeon), summing to 57 min.", "BoltzTraP2, band interpolation and Boltzmann transport (20 atoms, 32 bands, 474 irreducible k-points): 10 s on 4 vCPUs (AMD EPYC).", "Together these used 15 vCPU-hours."]}}